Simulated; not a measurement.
{"material": "R-3m Bi₂Se₃(0001) on Fd-3m Ge(111)", "family": "junctions of semiconductors and insulators", "design": {"substrate": "Ge", "film": "Bi2Se3", "fit": 1}, "method": "One abrupt interface between two stoichiometric slabs in vacuum, at 0 K, with the film strained to the substrate. Indices are on the axes of each space group's standard setting. Each crystal was relaxed beforehand in r²SCAN+rVV10 in VASP. The learned potential PET-MAD ranked its faces and endings, and with D3 chose the arrangement, and but for magnetic metals and some other magnets set the film's thinning and inner displacements and each slab's far face, which DFT holds as they are. r²SCAN+rVV10 in our DFT code (PAW, 480 eV, dipole correction) relaxed up to 6 Å on each side of the interface, and the same atoms of each slab alone, for up to three pairs of endings. The values are those of the pair with the highest work of separation less the cost of its two cuts, which is the potential's less what the bare slabs gain in DFT. A bare slab of diamond, Si, Ge or SiC is then run again, as a single point, from parallel spins on its atoms that lack a fourth neighbour. If that lowers it by over 0.02 J/m², the joined cell is run from the same start. A cell that spin lowers by over 0.005 J/m², and leaves with a force of over 0.3 eV/Å, is relaxed again with it, and each cell's lowest state counts. That is done for the first pair of endings, and for any other that trails it by less than the first's bare slabs gain plus 0.15 J/m², and their ranking then counts each joined cell's gain too. Band edges are those of the unstrained bulk crystals in HSE06, plus any spin–orbit shift, lined up by the atoms' potentials in each slab's middle, and followed to the interface along any field there. The spin–orbit shifts of Bi₂Se₃ are HSE06's own, on that build. They're how far the whole zone's edges move, against the mean potential, when the coupling is turned on. The spin–orbit shifts of Ge are from r²SCAN in VASP.", "check_against_measurements": {"summary": "The valence offsets were compared with published measurements on 103 pairs, whatever face was measured, and the conduction offsets on 40, many of them derived from measured gaps. They were 0.91 and 0.93 eV off (root mean square). Half of the valence offsets were within 0.38 eV, but 19 missed by over 1 eV, and the worst by 3.9 eV. Sorted afterwards, those with a face that is said to be made neutral by a partly filled plane, or with a warning of a field, did no better than predicting no change, and those with a gap of over 6 eV were about 1.2 eV off. The work and the dipole are unchecked. About a fifth of the library was added after this comparison: most of its magnets, ordered alloys and semimetals, every crystal of over 24 atoms, and those with Pr, Nd or a noble gas.", "properties": {"valence offset": {"bar": "missed, with a mean error in a change of 0.92 eV, against a bar of 0.35 and 1.76 for predicting no change", "least_change_taken_as_resolved": "0.95 eV"}, "conduction offset": {"bar": "missed, with a mean error in a change of 0.70 eV, against a bar of 0.35 and 1.42 for predicting no change", "least_change_taken_as_resolved": "0.95 eV"}}}, "known_limit": "Our DFT code often warns that a k-mesh, which is shifted off Γ, lacks the crystal's symmetry. For 107 bulk crystals with that warning, the HSE06 gaps were within 0.1 eV of VASP's. Its effect on the slabs is untested.", "warnings": ["Nothing tests how far the two crystals would react in time, or whether this interface could be grown. Other faces, endings or oxygen contents can give very different values."], "caution": "Some of these results are doubtful; see the notes after them.", "substrate": {"formula": "Ge", "space_group": "Fd-3m", "lattice_lengths_A": [5.658, 5.658, 5.658], "face": "(111)", "cells_in_the_ending": 1, "outer_planes_before_relaxing": "Ge, Ge at 0.8 Å", "hse06_gap_eV": 0.67, "r2scan_rvv10_gap_without_spin_orbit_coupling_eV": 0.44, "spin_orbit_coupling_included": true, "bare_ionisation_energy_eV": 4.6, "bare_electron_affinity_eV": 3.93}, "film": {"formula": "Bi2Se3", "space_group": "R-3m", "lattice_lengths_A": [4.148, 4.148, 29.205], "face": "(0001)", "cells_in_the_ending": 1, "outer_planes_before_relaxing": "Se, Bi at 1.6 Å", "on_the_relaxed_bare_face": "each element's outermost atom lies at a depth of 0.0 Å for Se and 1.6 Å for Bi", "note": "The lattice lengths are the unstrained crystal's, and the bare levels the strained film's.", "hse06_gap_eV": null, "r2scan_rvv10_gap_without_spin_orbit_coupling_eV": 0.57, "spin_orbit_coupling_included": true, "bare_ionisation_energy_eV": null, "bare_electron_affinity_eV": null}, "fit": "1 cell of Bi₂Se₃(0001) on 1 of Ge(111), with [11-20] along [10-1], in 13.9 Å² and 30 atoms; the film is strained by −3.5% and −3.5% in the plane and +3.4% along its normal", "values": {"valence_offset_eV": null, "conduction_offset_eV": null, "work_of_separation_J_per_m2": 0.66, "shortest_distance_across_A": 2.54, "interface_dipole_eV": null, "alignment": null}, "standard_errors": {}, "definitions": {"valence_offset_eV": "The film's valence edge less the substrate's.", "conduction_offset_eV": "The film's conduction edge less the substrate's.", "work_of_separation_J_per_m2": "The energy to part the interface into two relaxed slabs, with the film still strained.", "shortest_distance_across_A": "The shortest distance between an atom of the substrate and one of the film.", "interface_dipole_eV": "How far joining raises the film's levels against the substrate's, from where a common vacuum level puts them."}, "search": ["the learned potential PET-MAD, with D3's dispersion, relaxed 32 placings, and has a work of separation of 0.71 J/m² for this one", "Ge ends, before relaxing and in one cell of its face, in Ge, Ge at 0.8 Å", "Bi₂Se₃ ends, before relaxing and in one cell of its face, in Se, Bi at 1.6 Å", "the far face of Ge, away from the interface, is capped with hydrogen, which the count of atoms includes"], "other_endings": [], "bonding": "shortest distance across 2.54 Å (Se–Ge, the film's atom first); contacts within 1.17 times their covalent radii and 0.7 Å of both atoms' shortest: Se–Ge 7.2 per nm² at 2.54 Å", "structure": {"cell_A": [[4.001, 0.0, 0.0], [-2.0, 3.465, 0.0], [0.0, 0.0, 67.2]], "symbols": "Ge Ge Ge Ge Ge Ge Ge Ge Ge Ge Ge Ge Ge Ge H Se Bi Se Bi Se Se Bi Se Bi Se Se Bi Se Bi Se", "substrate_atoms": 15, "positions_from_the_learned_potential_A": [[2.01, 1.16, 9.16], [0.01, 2.31, 9.93], [0.01, 2.31, 12.38], [0.01, 0.0, 13.2], [0.0, 0.0, 15.65], [2.0, 1.15, 16.47], [2.0, 1.15, 18.92], [0.0, 2.31, 19.73], [0.0, 2.31, 22.18], [0.0, 0.0, 23.0], [2.0, 3.46, 25.45], [1.99, 1.15, 26.28], [1.99, 1.16, 28.74], [-0.01, 2.32, 29.55], [2.01, 1.16, 7.61], [2.0, 3.46, 59.59], [2.0, 1.15, 57.97], [-0.0, 2.3, 55.98], [1.99, 3.45, 54.0], [1.99, 1.14, 52.36], [-0.01, 2.3, 49.56], [1.99, 3.45, 47.93], [1.99, 1.14, 45.93], [-0.01, 2.3, 43.93], [1.99, 3.45, 42.3], [1.99, 1.14, 39.49], [-0.01, 2.3, 37.86], [1.99, 3.45, 35.8], [1.99, 1.14, 33.86], [-0.01, 2.3, 32.04]], "relaxed_positions_A": [[2.01, 1.16, 9.16], [0.01, 2.31, 9.93], [0.01, 2.31, 12.38], [0.01, 0.0, 13.2], [0.0, 0.0, 15.65], [2.0, 1.15, 16.47], [2.0, 1.15, 18.92], [0.0, 2.31, 19.73], [0.0, 2.31, 22.18], [0.0, 0.0, 23.0], [2.0, 3.46, 25.45], [2.0, 1.15, 26.27], [2.01, 1.15, 28.73], [0.01, 2.31, 29.52], [2.01, 1.16, 7.61], [1.98, 3.46, 59.65], [1.98, 1.15, 58.03], [-0.02, 2.31, 56.04], [1.97, 3.46, 54.06], [1.97, 1.15, 52.43], [-0.03, 2.3, 49.62], [1.97, 3.46, 47.99], [1.97, 1.15, 45.99], [-0.03, 2.3, 43.99], [1.97, 3.46, 42.36], [1.97, 1.15, 39.55], [-0.03, 2.3, 37.92], [1.97, 3.46, 35.87], [1.98, 1.14, 33.89], [-0.02, 2.3, 32.05]], "largest_force_eV_per_A": 0.037}, "spins_of_the_dangling_bonds": ["from a start with parallel spins, and in our DFT code's spheres, the one atom with a dangling bond on Ge's joining face keeps 0.21 µB when it's bare, and next to none in the joined cell", "spin on the dangling bonds of its joining face lowers Ge's bare slab by 0.11 J/m²", "starting the dangling bonds with spin lowers the joined cell by next to nothing"], "notes_on_the_results": {"warnings": ["Alone, the slab of Ge has states deep in its gap, as a face that isn't fully reconstructed does. Its bare levels, the dipole and the work may therefore be far from a real surface's, and so may the line-up where the crystals hardly bond.", "Over the whole zone, and with spin–orbit coupling, HSE06 leaves Bi₂Se₃ next to no gap, so it has no band edges to line up.", "The dangling bonds' spins were started only in the collinear ways that the method names, on structures that were found without them. r²SCAN often favours magnetism too much, and the real face may have none."], "why_null": "Values of valence_offset_eV, conduction_offset_eV, interface_dipole_eV, alignment, hse06_gap_eV, bare_ionisation_energy_eV and bare_electron_affinity_eV that aren't known to be sound are left out."}, "run_times": ["structure search with the learned potential PET-MAD and D3 (30 atoms): 81 s on 16 vCPUs (AMD EPYC).", "r²SCAN+rVV10 potentials and edges of a bulk crystal in our DFT code, 2 runs (2 to 5 atoms): 3 to 10 s each on 16 vCPUs (AMD EPYC, Intel Xeon).", "HSE06 band edges of a bulk crystal in our DFT code, 2 runs (2 to 5 atoms): 4 to 9 s each on 16 vCPUs (AMD EPYC).", "r²SCAN+rVV10 relaxation of a slab in our DFT code, 3 runs (15 to 30 atoms): 14 to 109 s each on 16 vCPUs (AMD EPYC, Intel Xeon).", "r²SCAN+rVV10 single point of a slab in our DFT code, 3 runs (15 to 30 atoms): 7 to 24 s each on 16 vCPUs (AMD EPYC).", "r²SCAN+rVV10 single point of a slab, from further starts of its spins, in our DFT code, 2 runs (15 to 30 atoms): 22 to 123 s each on 16 vCPUs (AMD EPYC, Intel Xeon).", "HSE06 band edges of Ge, at listed points and over the zone, in our DFT code (2 atoms): 8 s on 16 vCPUs (AMD EPYC).", "HSE06 band edges of Bi₂Se₃, at listed points and over the zone, in our DFT code (5 atoms): 15 s on 16 vCPUs (AMD EPYC).", "HSE06 band edges of Bi₂Se₃ over the zone, without and with spin–orbit coupling, each started from r²SCAN, in our DFT code (5 atoms): 351 s on 16 vCPUs (Intel Xeon)."]}